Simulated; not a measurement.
{"material": "Pm-3m Fe₄N(110) on P-3m1 BaMg₂P₂(0001)", "family": "metals on semiconductors and insulators", "design": {"substrate": "BaMg2P2", "film": "Fe4N", "fit": 1}, "method": "One abrupt interface between two stoichiometric slabs in vacuum, at 0 K, with the film strained to the substrate. Indices are on the axes of each space group's standard setting. Each crystal was relaxed beforehand in r²SCAN+rVV10 in VASP. The learned potential PET-MAD ranked its faces and endings, and with D3 chose the arrangement, and but for magnetic metals and some other magnets set the film's thinning and inner displacements and each slab's far face, which DFT holds as they are. r²SCAN+rVV10 in our DFT code (PAW, 480 eV, dipole correction) relaxed up to 6 Å on each side of the interface, and the same atoms of each slab alone, for up to three pairs of endings. The values are those of the pair with the highest work of separation less the cost of its two cuts, which is the potential's less what the bare slabs gain in DFT. Band edges are those of the unstrained bulk crystals in HSE06, plus any spin–orbit shift from r²SCAN in VASP, lined up by the atoms' potentials in each slab's middle, and followed to the interface along any field there.", "check_against_measurements": {"summary": "The barriers were compared with published measurements on 249 pairs, whatever face was measured and with a pair's two barriers related by its measured gap, and were 0.45 eV off for electrons and 0.53 for holes (root mean square), with the largest misses on wide gaps. Their differences between two substrates under one metal beat predicting none, though for electrons only narrowly without the gaps of over 5 eV, but those between two metals on one substrate didn't: they were 0.44 eV off against 0.38, though 70% of those measured at 0.2 eV or more had the right sign. The works were compared with those of 62 pairs, mostly from liquid drops on ceramics or glass and then raised by 28% (the median by which the solid metals' calculated surface energies exceed their liquids' measured surface tensions), and were 0.76 J/m² too high on average, most of all on nitrides, SiC and diamond, and their differences were worse than predicting none (1.04 against 0.54 J/m²). The dipole is unchecked. Where two metals' barriers were calculated to differ by 0.65 eV or more, the measured difference was typically a third of that, so a ranking of metals is the calculation's, and may not hold in real contacts. The 25 electron barriers that were calculated at 0.6 eV or less, with 1.5 eV or more for holes, were 0.5 eV too low on average. About a fifth of the library was added after this comparison: most of its magnets, ordered alloys and semimetals, every crystal of over 24 atoms, and those with Pr, Nd or a noble gas. Eleven electron barriers with those metals, seven of them Cr's, were then 0.77 eV off, or 0.43 without Cr on BN, which was 2.2 eV too low. Three more were stopped unfinished.", "properties": {"electron barrier": {"bar": "missed, with an error in a change of substrate of 0.63 eV, against a bar of 0.40 and 1.31 for predicting no change", "least_change_taken_as_resolved": "0.65 eV"}, "hole barrier": {"bar": "missed, with an error in a change of substrate of 0.80 eV, against a bar of 0.40 and 1.71 for predicting no change", "least_change_taken_as_resolved": "0.8 eV"}}, "failed": {"a barrier's change between two metals on one substrate": "an error of 0.44 eV, against a bar of 0.40 and 0.38 for predicting no change", "work of separation": "an error in a change of 1.04 J/m², against a bar of 0.45 and 0.54 for predicting no change"}}, "known_limit": "Against measurements of liquid metals on crystals with a gap, this method's works of separation did worse than predicting no change. They are those of ideal, clean faces, and can be many times the measured ones, above all on diamond, SiC and nitrides.", "warnings": ["r²SCAN often makes a magnetic metal's moments too large, as it may Fe₄N's.", "Nothing tests how far the two crystals would react in time, or whether this interface could be grown. Other faces, endings or oxygen contents can give very different values."], "substrate": {"formula": "BaMg2P2", "space_group": "P-3m1", "lattice_lengths_A": [4.35, 4.35, 7.578], "face": "(0001)", "cells_in_the_ending": 1, "outer_planes_before_relaxing": "Mg, P at 0.8 Å, Ba at 2.9 Å", "on_the_relaxed_bare_face": "each element's outermost atom lies at a depth of 0.0 Å for Mg, 0.6 Å for P and 2.7 Å for Ba", "hse06_gap_eV": 1.76, "r2scan_rvv10_gap_without_spin_orbit_coupling_eV": 1.44, "spin_orbit_coupling_included": true, "bare_ionisation_energy_eV": 4.38, "bare_electron_affinity_eV": 2.63}, "film": {"formula": "Fe4N", "space_group": "Pm-3m", "lattice_lengths_A": [3.789, 3.789, 3.789], "face": "(110)", "cells_in_the_ending": 1, "outer_planes_before_relaxing": "Fe₂, Fe₂N at 1.3 Å, Fe₂ at 2.7 Å", "on_the_relaxed_bare_face": "each element's outermost atom lies at a depth of 0.0 Å for Fe and 1.1 Å for N", "note": "The lattice lengths are the unstrained crystal's, and the bare levels the strained film's.", "bare_work_function_eV": 4.03}, "fit": "4 cells of Fe₄N(110) on 5 of BaMg₂P₂(0001), with [001] along [1-100], in 81.9 Å² and 175 atoms; the film is strained by +1.5% and −0.6% in the plane and −0.5% along its normal", "values": {"electron_barrier_eV": 0.32, "hole_barrier_eV": 1.43, "work_of_separation_J_per_m2": 2.27, "shortest_distance_across_A": 2.29, "interface_dipole_eV": 1.08}, "standard_errors": {}, "definitions": {"electron_barrier_eV": "The substrate's conduction edge less the Fermi level.", "hole_barrier_eV": "The Fermi level less the substrate's valence edge.", "work_of_separation_J_per_m2": "The energy to part the interface into two relaxed slabs, with the film still strained.", "shortest_distance_across_A": "The shortest distance between an atom of the substrate and one of the film.", "interface_dipole_eV": "How far joining raises the film's levels against the substrate's, from where a common vacuum level puts them."}, "search": ["the learned potential PET-MAD, with D3's dispersion, relaxed 30 placings of 3 pairs of endings, and has a work of separation of 3.08 J/m² for this one", "BaMg₂P₂ ends, before relaxing and in one cell of its face, in Mg, P at 0.8 Å, Ba at 2.9 Å", "Fe₄N ends, before relaxing and in one cell of its face, in Fe₂, Fe₂N at 1.3 Å, Fe₂ at 2.7 Å", "the potential has no spin, and was given Cr in place of Fe", "in the search, magnetic Fe₄N kept its bulk's structure throughout"], "other_endings": ["in the same DFT with Fe₄N ending in Fe₂N, Fe₂ at 1.3 Å, Fe₂N at 2.7 Å, which ranks 0.41 J/m² behind: electron barrier 0.36 eV, hole barrier 1.40 eV, dipole +1.01 eV and work of separation 1.92 J/m², with a bare work function of 4.00 eV for Fe₄N and N–Mg nearest across (its joined cell's furthest atom, of Fe, moved 0.45 Å; less sure, for an unsettled relaxation)", "in the same DFT with Fe₄N ending in Fe, Fe₂N at 1.3 Å, Fe₂ at 2.7 Å (the cut goes through a plane of Fe₂, and leaves it partly filled, with Fe), which ranks 0.54 J/m² behind: electron barrier 0.19 eV, hole barrier 1.56 eV, dipole +0.94 eV and work of separation 2.05 J/m², with a bare work function of 3.77 eV for Fe₄N and N–Mg nearest across (its joined cell's furthest atom, of Mg, moved 2.79 Å; less sure, for a rearranged joined cell)"], "bonding": "shortest distance across 2.29 Å (Fe–P, the film's atom first); contacts within 1.17 times their covalent radii and 0.7 Å of both atoms' shortest: Fe–P 7.3 per nm² at 2.29–2.53 Å, Fe–Mg 31.7 per nm² at 2.64–3.17 Å", "magnetism": ["bulk Fe₄N is ferromagnetic, with 2.7 to 3.1 µB on Fe and 10.9 µB for each formula unit, which came lowest from 6 collinear starts in VASP's r²SCAN before it was relaxed, by 132 meV for each magnetic atom; longer and non-collinear orders weren't tried, and the real crystal's may differ", "in our DFT code's spheres, which differ from VASP's, its magnetic atoms nearest the interface have 2.5 to 2.7 µB on Fe, against 2.8 µB on Fe at the bare face; inside the slab they have 2.5 to 3.1 µB on Fe", "with spins started as in the bulk, the joined cell has 221.6 µB, and its parts 226.1"], "moments_of_the_structures_atoms_bohr_magnetons": [0.0, 0.0, 0.0, 0.0, 0.0, 0.0, 0.0, 0.0, 0.0, 0.0, 0.0, 0.0, 0.0, 0.04, -0.02, 0.0, 0.0, 0.0, 0.0, 0.0, 0.0, 0.0, 0.0, 0.0, 0.0, 0.0, 0.0, 0.0, 0.04, -0.03, 0.0, 0.0, 0.0, 0.0, 0.0, 0.0, 0.0, 0.0, 0.0, 0.0, 0.0, 0.0, 0.0, 0.04, -0.03, 0.0, 0.0, 0.0, 0.0, 0.0, 0.0, 0.0, 0.0, 0.0, 0.0, 0.0, 0.0, 0.0, 0.0, -0.03, 0.0, 0.0, 0.0, 0.0, 0.0, 0.0, 0.0, 0.0, 0.0, 0.0, 0.0, 0.0, 0.0, 0.04, -0.03, 3.24, 2.58, 0.07, 2.55, 2.55, 3.1, 2.53, 0.09, 2.54, 2.55, 3.12, 2.49, 0.07, 2.54, 2.51, 3.11, 2.49, 0.08, 2.52, 2.47, 2.96, 2.41, 0.04, 2.66, 2.54, 3.24, 2.58, 0.07, 2.55, 2.55, 3.1, 2.53, 0.09, 2.54, 2.54, 3.12, 2.49, 0.07, 2.53, 2.53, 3.11, 2.5, 0.08, 2.48, 2.48, 3.04, 2.52, 0.06, 2.67, 2.68, 3.24, 2.58, 0.06, 2.55, 2.55, 3.1, 2.53, 0.09, 2.54, 2.54, 3.12, 2.49, 0.07, 2.51, 2.54, 3.11, 2.49, 0.08, 2.46, 2.52, 2.96, 2.5, 0.05, 2.53, 2.65, 3.25, 2.58, 0.07, 2.55, 2.55, 3.1, 2.53, 0.09, 2.54, 2.54, 3.12, 2.49, 0.07, 2.53, 2.53, 3.11, 2.5, 0.06, 2.52, 2.52, 3.12, 2.42, 0.04, 2.5, 2.5], "structure": {"cell_A": [[0.0, 7.534, 0.0], [-10.875, -3.767, 0.0], [0.0, 0.0, 48.0]], "symbols": "Mg P Ba P Mg Mg P Ba P Mg Mg P Ba P Mg Mg P Ba P Mg Mg P Ba P Mg Mg P Ba P Mg Mg P Ba P Mg Mg P Ba P Mg Mg P Ba P Mg Mg P Ba P Mg Mg P Ba P Mg Mg P Ba P Mg Mg P Ba P Mg Mg P Ba P Mg Mg P Ba P Mg Fe Fe N Fe Fe Fe Fe N Fe Fe Fe Fe N Fe Fe Fe Fe N Fe Fe Fe Fe N Fe Fe Fe Fe N Fe Fe Fe Fe N Fe Fe Fe Fe N Fe Fe Fe Fe N Fe Fe Fe Fe N Fe Fe Fe Fe N Fe Fe Fe Fe N Fe Fe Fe Fe N Fe Fe Fe Fe N Fe Fe Fe Fe N Fe Fe Fe Fe N Fe Fe Fe Fe N Fe Fe Fe Fe N Fe Fe Fe Fe N Fe Fe Fe Fe N Fe Fe", "substrate_atoms": 75, "positions_from_the_learned_potential_A": [[-6.53, 1.26, 6.94], [-8.7, 2.51, 7.49], [-8.7, 0.0, 9.67], [-6.52, 1.26, 11.76], [-8.7, 2.51, 12.52], [-6.52, 1.26, 14.37], [-8.7, 2.51, 15.13], [-8.7, 0.0, 17.23], [-6.52, 1.26, 19.34], [-8.7, 2.51, 20.09], [-6.52, 1.26, 21.95], [-8.7, 2.51, 22.71], [-8.7, 0.01, 24.91], [-6.16, 1.3, 27.14], [-8.7, 2.55, 27.6], [-2.18, 1.26, 6.94], [-4.35, 2.51, 7.49], [-4.35, 0.0, 9.67], [-2.17, 1.26, 11.76], [-4.35, 2.51, 12.52], [-2.17, 1.26, 14.37], [-4.35, 2.51, 15.13], [-4.35, 0.0, 17.23], [-2.17, 1.26, 19.34], [-4.35, 2.51, 20.09], [-2.17, 1.26, 21.95], [-4.35, 2.51, 22.71], [-4.37, 0.04, 24.68], [-2.08, 1.13, 26.7], [-3.76, 2.67, 27.55], [-4.36, 5.02, 6.94], [-6.53, -1.26, 7.49], [-6.52, 3.77, 9.67], [-4.35, 5.02, 11.76], [-6.52, -1.26, 12.52], [-4.35, 5.02, 14.37], [-6.52, -1.26, 15.13], [-6.52, 3.77, 17.23], [-4.35, 5.02, 19.34], [-6.52, -1.26, 20.09], [-4.35, 5.02, 21.95], [-6.52, -1.26, 22.71], [-6.56, 3.74, 24.78], [-4.45, 4.89, 26.7], [-6.29, -1.17, 27.52], [-8.71, -2.51, 6.94], [-0.0, 2.51, 7.49], [-10.87, -3.76, 9.67], [-8.7, -2.51, 11.76], [-0.0, 2.51, 12.52], [-8.7, -2.51, 14.37], [-0.0, 2.51, 15.13], [0.0, 0.0, 17.23], [-8.7, -2.51, 19.34], [-0.0, 2.51, 20.09], [-8.7, -2.51, 21.95], [-0.0, 2.51, 22.71], [-10.83, 3.74, 24.78], [-8.7, -2.54, 27.14], [-0.23, 2.59, 27.52], [-0.01, 5.02, 6.94], [-2.18, 6.28, 7.49], [-2.17, 3.77, 9.67], [-0.0, 5.02, 11.76], [-2.17, 6.28, 12.52], [-0.0, 5.02, 14.37], [-2.17, 6.28, 15.13], [-2.17, 3.77, 17.23], [-0.0, 5.02, 19.34], [-2.17, 6.28, 20.09], [-0.0, 5.02, 21.95], [-2.17, 6.28, 22.71], [-2.16, 3.81, 24.68], [-0.36, 5.06, 27.14], [-2.76, 6.44, 27.55], [-3.26, -1.05, 41.06], [-5.98, -1.05, 41.06], [-5.98, 4.61, 41.06], [-1.9, 4.61, 39.73], [-4.62, 4.61, 39.73], [-5.98, -1.05, 38.39], [-3.26, -1.05, 38.39], [-3.26, 4.61, 38.39], [-4.62, 4.61, 37.06], [-1.9, 4.61, 37.06], [-3.26, -1.05, 35.73], [-5.98, -1.05, 35.73], [-5.98, 4.61, 35.73], [-1.9, 4.61, 34.39], [-4.62, 4.61, 34.39], [-5.98, -1.05, 33.06], [-3.26, -1.05, 33.06], [-3.26, 4.61, 33.06], [-4.62, 4.61, 31.73], [-1.9, 4.61, 31.73], [-3.26, -1.05, 30.4], [-5.98, -1.05, 30.4], [-5.98, 4.61, 30.4], [-1.9, 4.61, 29.06], [-4.62, 4.61, 29.06], [-8.7, 2.72, 41.06], [-0.54, 6.49, 41.06], [-0.54, 4.61, 41.06], [-7.34, 0.84, 39.73], [-10.06, 0.84, 39.73], [-0.54, 6.49, 38.39], [-8.7, 2.72, 38.39], [-8.7, 0.84, 38.39], [-10.06, 0.84, 37.06], [-7.34, 0.84, 37.06], [-8.7, 2.72, 35.73], [-0.54, 6.49, 35.73], [-0.54, 4.61, 35.73], [-7.34, 0.84, 34.39], [-10.06, 0.84, 34.39], [-0.54, 6.49, 33.06], [-8.7, 2.72, 33.06], [-8.7, 0.84, 33.06], [-10.06, 0.84, 31.73], [-7.34, 0.84, 31.73], [-8.7, 2.72, 30.4], [-0.54, 6.49, 30.4], [-0.54, 4.61, 30.4], [-7.34, 0.84, 29.06], [-10.06, 0.84, 29.06], [-3.26, 2.72, 41.06], [-5.98, 2.72, 41.06], [-5.98, 0.84, 41.06], [-1.9, 0.84, 39.73], [-4.62, 0.84, 39.73], [-5.98, 2.72, 38.39], [-3.26, 2.72, 38.39], [-3.26, 0.84, 38.39], [-4.62, 0.84, 37.06], [-1.9, 0.84, 37.06], [-3.26, 2.72, 35.73], [-5.98, 2.72, 35.73], [-5.98, 0.84, 35.73], [-1.9, 0.84, 34.39], [-4.62, 0.84, 34.39], [-5.98, 2.72, 33.06], [-3.26, 2.72, 33.06], [-3.26, 0.84, 33.06], [-4.62, 0.84, 31.73], [-1.9, 0.84, 31.73], [-3.26, 2.72, 30.4], [-5.98, 2.72, 30.4], [-5.98, 0.84, 30.4], [-1.9, 0.84, 29.06], [-4.62, 0.84, 29.06], [-8.7, -1.05, 41.06], [-0.54, 2.72, 41.06], [-0.54, 0.84, 41.06], [-7.34, 4.61, 39.73], [-10.06, -2.93, 39.73], [-0.54, 2.72, 38.39], [-8.7, -1.05, 38.39], [-8.7, -2.93, 38.39], [-10.06, -2.93, 37.06], [-7.34, 4.61, 37.06], [-8.7, -1.05, 35.73], [-0.54, 2.72, 35.73], [-0.54, 0.84, 35.73], [-7.34, 4.61, 34.39], [-10.06, -2.93, 34.39], [-0.54, 2.72, 33.06], [-8.7, -1.05, 33.06], [-8.7, -2.93, 33.06], [-10.06, -2.93, 31.73], [-7.34, 4.61, 31.73], [-8.7, -1.05, 30.4], [-0.54, 2.72, 30.4], [-0.54, 0.84, 30.4], [-7.34, 4.61, 29.06], [-10.06, -2.93, 29.06]], "relaxed_positions_A": [[-6.53, 1.26, 6.94], [-8.7, 2.51, 7.49], [-8.7, 0.0, 9.67], [-6.52, 1.26, 11.76], [-8.7, 2.51, 12.52], [-6.52, 1.26, 14.37], [-8.7, 2.51, 15.13], [-8.7, 0.0, 17.23], [-6.52, 1.26, 19.34], [-8.7, 2.51, 20.09], [-6.52, 1.26, 21.95], [-8.7, 2.51, 22.71], [-8.7, -0.02, 24.82], [-6.51, 1.25, 26.91], [-8.7, 2.5, 27.55], [-2.18, 1.26, 6.94], [-4.35, 2.51, 7.49], [-4.35, 0.0, 9.67], [-2.17, 1.26, 11.76], [-4.35, 2.51, 12.52], [-2.17, 1.26, 14.37], [-4.35, 2.51, 15.13], [-4.35, 0.0, 17.23], [-2.17, 1.26, 19.34], [-4.35, 2.51, 20.09], [-2.17, 1.26, 21.95], [-4.35, 2.51, 22.71], [-4.36, 0.03, 24.78], [-2.2, 1.27, 26.83], [-4.32, 2.59, 27.74], [-4.36, 5.02, 6.94], [-6.53, -1.26, 7.49], [-6.52, 3.77, 9.67], [-4.35, 5.02, 11.76], [-6.52, -1.26, 12.52], [-4.35, 5.02, 14.37], [-6.52, -1.26, 15.13], [-6.52, 3.77, 17.23], [-4.35, 5.02, 19.34], [-6.52, -1.26, 20.09], [-4.35, 5.02, 21.95], [-6.52, -1.26, 22.71], [-6.53, 3.77, 24.82], [-4.32, 5.04, 26.82], [-6.44, -1.17, 27.64], [-8.71, -2.51, 6.94], [-0.0, 2.51, 7.49], [-10.87, -3.76, 9.67], [-8.7, -2.51, 11.76], [0.0, 2.51, 12.52], [-8.7, -2.51, 14.37], [0.0, 2.51, 15.13], [0.0, 0.0, 17.23], [-8.7, -2.51, 19.34], [0.0, 2.51, 20.09], [-8.7, -2.51, 21.95], [0.0, 2.51, 22.71], [-10.87, 3.76, 24.82], [-8.69, -2.55, 27.16], [-0.08, 2.59, 27.64], [-0.01, 5.02, 6.94], [-2.18, 6.28, 7.49], [-2.17, 3.77, 9.67], [0.0, 5.02, 11.76], [-2.17, 6.28, 12.52], [0.0, 5.02, 14.37], [-2.17, 6.28, 15.13], [-2.17, 3.77, 17.23], [0.0, 5.02, 19.34], [-2.17, 6.28, 20.09], [0.0, 5.02, 21.95], [-2.17, 6.28, 22.71], [-2.16, 3.8, 24.78], [-0.02, 5.01, 26.92], [-2.2, 6.35, 27.73], [-3.24, -1.1, 41.04], [-5.96, -1.1, 41.04], [-5.96, 4.55, 41.04], [-1.88, 4.55, 39.71], [-4.6, 4.55, 39.71], [-5.96, -1.1, 38.37], [-3.24, -1.1, 38.37], [-3.24, 4.55, 38.37], [-4.6, 4.55, 37.04], [-1.88, 4.55, 37.04], [-3.24, -1.1, 35.71], [-5.96, -1.1, 35.71], [-5.96, 4.55, 35.71], [-1.88, 4.55, 34.37], [-4.6, 4.55, 34.37], [-5.96, -1.12, 33.06], [-3.23, -1.12, 33.1], [-3.25, 4.53, 33.05], [-4.59, 4.57, 31.69], [-1.87, 4.48, 31.77], [-3.13, -1.16, 30.52], [-6.04, -1.11, 30.46], [-5.94, 4.55, 30.31], [-2.12, 4.21, 29.33], [-4.42, 4.89, 29.1], [-8.68, 2.66, 41.04], [-0.52, 6.43, 41.04], [-0.52, 4.55, 41.04], [-7.32, 0.78, 39.71], [-10.04, 0.78, 39.71], [-0.52, 6.43, 38.37], [-8.68, 2.66, 38.37], [-8.68, 0.78, 38.37], [-10.04, 0.78, 37.04], [-7.32, 0.78, 37.04], [-8.68, 2.66, 35.71], [-0.52, 6.43, 35.71], [-0.52, 4.55, 35.71], [-7.32, 0.78, 34.37], [-10.04, 0.78, 34.37], [-0.53, 6.44, 33.05], [-8.68, 2.67, 33.04], [-8.68, 0.78, 33.05], [-10.06, 0.78, 31.76], [-7.29, 0.79, 31.75], [-8.67, 2.65, 30.46], [-0.62, 6.44, 30.45], [-0.54, 4.54, 30.4], [-7.39, 0.91, 29.2], [-9.93, 0.88, 29.23], [-3.24, 2.66, 41.04], [-5.96, 2.66, 41.04], [-5.96, 0.78, 41.04], [-1.88, 0.78, 39.71], [-4.6, 0.78, 39.71], [-5.96, 2.66, 38.37], [-3.24, 2.66, 38.37], [-3.24, 0.78, 38.37], [-4.6, 0.78, 37.04], [-1.88, 0.78, 37.04], [-3.24, 2.66, 35.71], [-5.96, 2.66, 35.71], [-5.96, 0.78, 35.71], [-1.88, 0.78, 34.37], [-4.6, 0.78, 34.37], [-5.95, 2.67, 33.04], [-3.25, 2.65, 33.1], [-3.23, 0.76, 33.06], [-4.61, 0.71, 31.77], [-1.88, 0.8, 31.69], [-3.34, 2.61, 30.52], [-5.85, 2.68, 30.45], [-5.93, 0.78, 30.4], [-2.06, 1.12, 29.11], [-4.35, 0.43, 29.34], [-8.68, -1.1, 41.04], [-0.52, 2.66, 41.04], [-0.52, 0.78, 41.04], [-7.32, 4.55, 39.71], [-10.04, -2.99, 39.71], [-0.52, 2.66, 38.37], [-8.68, -1.1, 38.37], [-8.68, -2.99, 38.37], [-10.04, -2.99, 37.04], [-7.32, 4.55, 37.04], [-8.68, -1.1, 35.71], [-0.52, 2.66, 35.71], [-0.52, 0.78, 35.71], [-7.32, 4.55, 34.37], [-10.04, -2.99, 34.37], [-0.52, 2.65, 33.06], [-8.68, -1.11, 33.08], [-8.68, -2.99, 33.04], [-10.06, -2.98, 31.74], [-7.3, 4.55, 31.73], [-8.67, -1.05, 30.42], [-0.44, 2.66, 30.47], [-0.54, 0.78, 30.32], [-7.51, 4.52, 29.26], [-9.84, -3.01, 29.28]], "largest_force_eV_per_A": 0.055}, "run_times": ["structure search with the learned potential PET-MAD and D3 (175 atoms): 432 s on 16 vCPUs (AMD EPYC).", "r²SCAN+rVV10 potentials and edges of a bulk crystal in our DFT code (5 atoms): 4 s on 16 vCPUs (AMD EPYC).", "HSE06 band edges of a bulk crystal in our DFT code (5 atoms): 8 s on 16 vCPUs (AMD EPYC).", "r²SCAN+rVV10 relaxation of a slab in our DFT code, 10 runs (75 to 175 atoms): 58 to 4,171 s each on 16 vCPUs (AMD EPYC).", "r²SCAN+rVV10 single point of a slab in our DFT code, 6 runs (100 to 175 atoms): 166 to 947 s each on 60 vCPUs (AMD EPYC).", "r²SCAN+rVV10 single point of a slab in our DFT code (75 atoms): 60 s on 16 vCPUs (AMD EPYC)."]}